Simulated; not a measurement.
{"material": "P4/nmm CaHBr(001) on Fm-3m MgO(100)", "family": "junctions of semiconductors and insulators", "design": {"substrate": "MgO", "film": "CaHBr", "fit": 1}, "method": "One abrupt interface between two stoichiometric slabs in vacuum, at 0 K, with the film strained to the substrate. Indices are on the axes of each space group's standard setting. Each crystal was relaxed beforehand in r²SCAN+rVV10 in VASP. The learned potential PET-MAD ranked its faces and endings, and with D3 chose the arrangement, and but for magnetic metals and some other magnets set the film's thinning and inner displacements and each slab's far face, which DFT holds as they are. r²SCAN+rVV10 in our DFT code (PAW, 480 eV, dipole correction) relaxed up to 6 Å on each side of the interface, and the same atoms of each slab alone, for up to three pairs of endings. The values are those of the pair with the highest work of separation less the cost of its two cuts, which is the potential's less what the bare slabs gain in DFT. Band edges are those of the unstrained bulk crystals in HSE06, plus any spin–orbit shift from r²SCAN in VASP, lined up by the atoms' potentials in each slab's middle, and followed to the interface along any field there.", "check_against_measurements": {"summary": "The valence offsets were compared with published measurements on 103 pairs, whatever face was measured, and the conduction offsets on 40, many of them derived from measured gaps. They were 0.91 and 0.93 eV off (root mean square). Half of the valence offsets were within 0.38 eV, but 19 missed by over 1 eV, and the worst by 3.9 eV. Sorted afterwards, those with a face that is said to be made neutral by a partly filled plane, or with a warning of a field, did no better than predicting no change, and those with a gap of over 6 eV were about 1.2 eV off. The work and the dipole are unchecked. About a fifth of the library was added after this comparison: most of its magnets, ordered alloys and semimetals, every crystal of over 24 atoms, and those with Pr, Nd or a noble gas.", "properties": {"valence offset": {"bar": "missed, with a mean error in a change of 0.92 eV, against a bar of 0.35 and 1.76 for predicting no change", "least_change_taken_as_resolved": "0.95 eV"}, "conduction offset": {"bar": "missed, with a mean error in a change of 0.70 eV, against a bar of 0.35 and 1.42 for predicting no change", "least_change_taken_as_resolved": "0.95 eV"}}}, "known_limit": "Our DFT code often warns that a k-mesh, which is shifted off Γ, lacks the crystal's symmetry. For 107 bulk crystals with that warning, the HSE06 gaps were within 0.1 eV of VASP's. Its effect on the slabs is untested.", "warnings": ["Nothing tests how far the two crystals would react in time, or whether this interface could be grown. Other faces, endings or oxygen contents can give very different values."], "substrate": {"formula": "MgO", "space_group": "Fm-3m", "lattice_lengths_A": [4.185, 4.185, 4.185], "face": "(100)", "cells_in_the_ending": 1, "outer_planes_before_relaxing": "MgO, MgO at 2.1 Å", "on_the_relaxed_bare_face": "each element's outermost atom lies at a depth of 0.0 Å for O and 0.0 Å for Mg", "hse06_gap_eV": 6.69, "r2scan_rvv10_gap_without_spin_orbit_coupling_eV": 5.78, "spin_orbit_coupling_included": false, "bare_ionisation_energy_eV": 6.3, "bare_electron_affinity_eV": -0.39}, "film": {"formula": "CaHBr", "space_group": "P4/nmm", "lattice_lengths_A": [3.84, 3.84, 7.88], "face": "(001)", "cells_in_the_ending": 1, "outer_planes_before_relaxing": "Br, Ca at 1.3 Å, H₂ at 2.6 Å", "on_the_relaxed_bare_face": "each element's outermost atom lies at a depth of 0.0 Å for Br, 1.4 Å for Ca and 2.7 Å for H", "note": "The lattice lengths are the unstrained crystal's, and the bare levels the strained film's.", "hse06_gap_eV": 5.15, "r2scan_rvv10_gap_without_spin_orbit_coupling_eV": 4.43, "spin_orbit_coupling_included": true, "bare_ionisation_energy_eV": 7.39, "bare_electron_affinity_eV": 2.24}, "fit": "5 cells of CaHBr(001) on 8 of MgO(100), with [2-10] along [001], in 70.0 Å² and 234 atoms; the film is strained by −2.5% and −2.5% in the plane and +3.6% along its normal", "values": {"valence_offset_eV": -1.22, "conduction_offset_eV": -2.76, "work_of_separation_J_per_m2": 0.26, "shortest_distance_across_A": 3.22, "interface_dipole_eV": -0.13, "alignment": "staggered (type II), with the lower conduction edge in CaHBr and the higher valence edge in MgO"}, "standard_errors": {}, "definitions": {"valence_offset_eV": "The film's valence edge less the substrate's.", "conduction_offset_eV": "The film's conduction edge less the substrate's.", "work_of_separation_J_per_m2": "The energy to part the interface into two relaxed slabs, with the film still strained.", "shortest_distance_across_A": "The shortest distance between an atom of the substrate and one of the film.", "interface_dipole_eV": "How far joining raises the film's levels against the substrate's, from where a common vacuum level puts them."}, "search": ["the learned potential PET-MAD, with D3's dispersion, relaxed 32 placings, and has a work of separation of 0.44 J/m² for this one", "MgO ends, before relaxing and in one cell of its face, in MgO, MgO at 2.1 Å", "CaHBr ends, before relaxing and in one cell of its face, in Br, Ca at 1.3 Å, H₂ at 2.6 Å"], "other_endings": [], "bonding": "shortest distance across 3.22 Å (Br–Mg, the film's atom first); contacts within 1.17 times their covalent radii and 0.7 Å of both atoms' shortest: none", "structure": {"cell_A": [[5.918, 5.918, 0.0], [-5.918, 5.918, 0.0], [0.0, 0.0, 56.0]], "symbols": "Mg O Mg O Mg O Mg O Mg O Mg O Mg O Mg O Mg O Mg O Mg O Mg O Mg O Mg O Mg O Mg O Mg O Mg O Mg O Mg O Mg O Mg O Mg O Mg O Mg O Mg O Mg O Mg O Mg O Mg O Mg O Mg O Mg O Mg O Mg O Mg O Mg O Mg O Mg O Mg O Mg O Mg O Mg O Mg O Mg O Mg O Mg O Mg O Mg O Mg O Mg O Mg O Mg O Mg O Mg O Mg O Mg O Mg O Mg O Mg O Mg O Mg O Mg O Mg O Mg O Mg O Mg O Mg O Mg O Mg O Mg O Mg O Br Ca H H Ca Br Br Ca H H Ca Br Br Ca H H Ca Br Br Ca H H Ca Br Br Ca H H Ca Br Br Ca H H Ca Br Br Ca H H Ca Br Br Ca H H Ca Br Br Ca H H Ca Br Br Ca H H Ca Br Br Ca H H Ca Br Br Ca H H Ca Br Br Ca H H Ca Br Br Ca H H Ca Br Br Ca H H Ca Br", "substrate_atoms": 144, "positions_from_the_learned_potential_A": [[2.96, 8.88, 7.19], [-1.48, 4.44, 7.17], [-1.48, 4.44, 9.28], [2.96, 8.88, 9.29], [-0.0, 5.92, 11.37], [-1.48, 4.44, 11.39], [-1.48, 4.44, 13.47], [-2.96, 5.92, 13.47], [-2.96, 2.96, 15.56], [-1.48, 4.44, 15.56], [-1.48, 4.44, 17.65], [-0.0, 2.96, 17.65], [2.96, 8.88, 19.76], [-1.48, 4.44, 19.73], [-1.48, 4.44, 21.85], [2.96, 8.88, 21.82], [2.96, 8.87, 23.93], [-1.48, 4.43, 23.91], [-2.96, 5.92, 7.19], [-1.48, 7.4, 7.17], [-1.48, 7.4, 9.28], [-2.96, 5.92, 9.29], [-0.0, 8.88, 11.37], [-1.48, 7.4, 11.39], [-1.48, 7.4, 13.47], [2.96, 2.96, 13.47], [-2.96, 5.92, 15.56], [-1.48, 7.4, 15.56], [-1.48, 7.4, 17.65], [-0.0, 5.92, 17.65], [-2.96, 5.92, 19.76], [-1.48, 7.4, 19.73], [-1.48, 7.4, 21.86], [-2.96, 5.92, 21.82], [-2.96, 5.92, 23.94], [-1.49, 7.39, 23.95], [5.92, 5.92, 7.19], [1.48, 1.48, 7.17], [1.48, 1.48, 9.28], [5.92, 5.92, 9.29], [2.96, 2.96, 11.37], [1.48, 1.48, 11.39], [1.48, 1.48, 13.47], [0.0, 2.96, 13.47], [0.0, 0.0, 15.56], [1.48, 1.48, 15.56], [1.48, 1.48, 17.65], [-2.96, 5.92, 17.65], [-5.92, 5.92, 19.76], [-4.43, 7.4, 19.73], [-4.43, 7.4, 21.85], [0.0, 11.83, 21.82], [-5.91, 5.92, 23.95], [1.48, 1.49, 23.92], [-0.0, 2.96, 7.19], [1.48, 4.44, 7.17], [1.48, 4.44, 9.28], [-0.0, 2.96, 9.29], [2.96, 5.92, 11.37], [1.48, 4.44, 11.39], [1.48, 4.44, 13.47], [0.0, 5.92, 13.47], [-0.0, 2.96, 15.56], [1.48, 4.44, 15.56], [1.48, 4.44, 17.65], [2.96, 2.96, 17.65], [0.0, 2.96, 19.76], [1.48, 4.44, 19.73], [1.48, 4.44, 21.85], [0.0, 2.96, 21.81], [0.0, 2.96, 23.9], [1.47, 4.45, 23.92], [-0.0, 5.92, 7.19], [1.48, 7.4, 7.17], [1.48, 7.4, 9.28], [-0.0, 5.92, 9.29], [2.96, 8.88, 11.37], [1.48, 7.4, 11.39], [1.48, 7.4, 13.47], [0.0, 8.88, 13.47], [-0.0, 5.92, 15.56], [1.48, 7.4, 15.56], [1.48, 7.4, 17.65], [2.96, 5.92, 17.65], [0.0, 5.92, 19.76], [1.48, 7.4, 19.73], [1.48, 7.4, 21.86], [-0.0, 5.92, 21.82], [-0.01, 5.91, 23.94], [1.49, 7.39, 23.94], [-0.0, 8.88, 7.19], [1.48, 10.36, 7.17], [1.48, 10.36, 9.28], [-0.0, 8.88, 9.29], [-2.96, 5.92, 11.37], [1.48, 10.36, 11.39], [-4.44, 4.44, 13.47], [-5.92, 5.92, 13.47], [-0.0, 8.88, 15.56], [-4.44, 4.44, 15.56], [-4.44, 4.44, 17.65], [-2.96, 2.96, 17.65], [-0.0, 8.88, 19.76], [1.48, 10.35, 19.73], [1.48, 10.35, 21.86], [0.0, 8.88, 21.84], [0.0, 8.87, 24.0], [-4.43, 4.44, 23.94], [2.96, 2.96, 7.19], [4.44, 4.44, 7.17], [4.44, 4.44, 9.28], [2.96, 2.96, 9.29], [5.92, 5.92, 11.37], [4.44, 4.44, 11.39], [4.44, 4.44, 13.47], [2.96, 5.92, 13.47], [2.96, 2.96, 15.56], [4.44, 4.44, 15.56], [4.44, 4.44, 17.65], [-0.0, 8.88, 17.65], [-2.96, 8.88, 19.76], [-1.48, 10.36, 19.73], [-1.47, 10.35, 21.87], [2.96, 2.96, 21.83], [2.96, 2.97, 23.96], [4.44, 4.45, 23.96], [2.96, 5.92, 7.19], [4.44, 7.4, 7.17], [4.44, 7.4, 9.28], [2.96, 5.92, 9.29], [-0.0, 2.96, 11.37], [4.44, 7.4, 11.39], [-1.48, 1.48, 13.47], [2.96, 8.88, 13.47], [2.96, 5.92, 15.56], [-1.48, 1.48, 15.56], [4.44, 7.4, 17.65], [5.92, 5.92, 17.65], [2.96, 5.92, 19.76], [-1.48, 1.48, 19.73], [4.44, 7.39, 21.85], [2.96, 5.92, 21.82], [2.96, 5.92, 23.94], [-1.47, 1.48, 23.91], [-2.33, 7.37, 48.83], [0.04, 8.55, 47.43], [-1.73, 9.14, 46.11], [-0.55, 6.77, 46.11], [-2.33, 7.36, 44.79], [0.04, 8.55, 43.44], [-2.33, 7.36, 40.67], [0.04, 8.54, 39.29], [-1.74, 9.14, 37.97], [-0.55, 6.77, 37.97], [-2.32, 7.36, 36.64], [0.04, 8.55, 35.27], [-2.33, 7.36, 32.5], [0.04, 8.55, 31.17], [-1.73, 9.13, 29.82], [-0.55, 6.78, 29.82], [-2.33, 7.36, 28.54], [0.04, 8.57, 27.07], [1.22, 6.18, 48.83], [3.59, 7.36, 47.43], [1.82, 7.96, 46.11], [3.0, 5.58, 46.11], [1.22, 6.18, 44.79], [3.59, 7.36, 43.44], [1.22, 6.18, 40.67], [3.59, 7.36, 39.29], [1.81, 7.96, 37.97], [3.0, 5.58, 37.97], [1.23, 6.18, 36.64], [3.59, 7.36, 35.27], [1.22, 6.18, 32.5], [3.59, 7.36, 31.17], [1.81, 7.96, 29.82], [2.99, 5.58, 29.82], [1.22, 6.18, 28.54], [3.56, 7.37, 27.12], [-3.51, 3.82, 48.83], [-1.14, 5.0, 47.43], [-2.92, 5.59, 46.11], [-1.74, 3.22, 46.11], [-3.51, 3.81, 44.79], [-1.14, 4.99, 43.44], [-3.51, 3.81, 40.67], [-1.14, 4.99, 39.29], [-2.92, 5.59, 37.97], [-1.73, 3.21, 37.97], [-3.51, 3.81, 36.64], [-1.14, 4.99, 35.27], [-3.51, 3.81, 32.5], [-1.14, 5.0, 31.16], [-2.92, 5.59, 29.82], [-1.74, 3.22, 29.82], [-3.52, 3.81, 28.54], [-1.12, 5.02, 27.13], [0.04, 2.63, 48.83], [2.41, 3.81, 47.43], [0.63, 4.41, 46.11], [1.81, 2.03, 46.11], [0.04, 2.63, 44.79], [2.41, 3.81, 43.44], [0.04, 2.63, 40.67], [2.41, 3.81, 39.29], [0.63, 4.4, 37.97], [1.82, 2.03, 37.97], [0.04, 2.63, 36.64], [2.41, 3.81, 35.27], [0.04, 2.63, 32.5], [2.41, 3.81, 31.17], [0.64, 4.4, 29.82], [1.81, 2.03, 29.82], [0.04, 2.63, 28.54], [2.43, 3.77, 27.1], [4.77, 5.0, 48.83], [-4.69, 6.18, 47.43], [-0.55, 0.85, 46.11], [0.63, 10.32, 46.11], [4.77, 5.0, 44.79], [-4.69, 6.18, 43.44], [4.77, 4.99, 40.67], [-4.7, 6.18, 39.29], [-0.55, 0.85, 37.97], [0.64, 10.32, 37.97], [4.78, 4.99, 36.64], [-4.69, 6.18, 35.27], [4.77, 4.99, 32.5], [-4.7, 6.18, 31.17], [-0.56, 0.85, 29.82], [0.63, 10.32, 29.82], [4.77, 4.99, 28.54], [-4.72, 6.16, 27.1]], "relaxed_positions_A": [[2.96, 8.88, 7.19], [-1.48, 4.44, 7.17], [-1.48, 4.44, 9.28], [2.96, 8.88, 9.29], [-0.0, 5.92, 11.37], [-1.48, 4.44, 11.39], [-1.48, 4.44, 13.47], [-2.96, 5.92, 13.47], [-2.96, 2.96, 15.56], [-1.48, 4.44, 15.56], [-1.48, 4.44, 17.65], [0.0, 2.96, 17.65], [2.96, 8.88, 19.75], [-1.48, 4.44, 19.75], [-1.48, 4.44, 21.85], [2.96, 8.87, 21.85], [2.96, 8.87, 23.93], [-1.48, 4.43, 23.95], [-2.96, 5.92, 7.19], [-1.48, 7.4, 7.17], [-1.48, 7.4, 9.28], [-2.96, 5.92, 9.29], [-0.0, 8.88, 11.37], [-1.48, 7.4, 11.39], [-1.48, 7.4, 13.47], [2.96, 2.96, 13.47], [-2.96, 5.92, 15.56], [-1.48, 7.4, 15.56], [-1.48, 7.4, 17.65], [0.0, 5.92, 17.65], [-2.96, 5.92, 19.76], [-1.48, 7.4, 19.76], [-1.48, 7.4, 21.87], [-2.96, 5.92, 21.85], [-2.96, 5.92, 23.94], [-1.49, 7.39, 24.0], [5.92, 5.92, 7.19], [1.48, 1.48, 7.17], [1.48, 1.48, 9.28], [5.92, 5.92, 9.29], [2.96, 2.96, 11.37], [1.48, 1.48, 11.39], [1.48, 1.48, 13.47], [0.0, 2.96, 13.47], [0.0, 0.0, 15.56], [1.48, 1.48, 15.56], [1.48, 1.48, 17.65], [-2.96, 5.92, 17.65], [-5.92, 5.92, 19.76], [-4.44, 7.4, 19.75], [-4.44, 7.4, 21.86], [0.0, 11.83, 21.85], [-5.91, 5.92, 23.94], [1.48, 1.49, 23.97], [-0.0, 2.96, 7.19], [1.48, 4.44, 7.17], [1.48, 4.44, 9.28], [-0.0, 2.96, 9.29], [2.96, 5.92, 11.37], [1.48, 4.44, 11.39], [1.48, 4.44, 13.47], [0.0, 5.92, 13.47], [0.0, 2.96, 15.56], [1.48, 4.44, 15.56], [1.48, 4.44, 17.65], [2.96, 2.96, 17.65], [0.0, 2.96, 19.75], [1.48, 4.44, 19.75], [1.48, 4.44, 21.86], [0.0, 2.96, 21.84], [-0.0, 2.96, 23.91], [1.47, 4.44, 23.96], [-0.0, 5.92, 7.19], [1.48, 7.4, 7.17], [1.48, 7.4, 9.28], [-0.0, 5.92, 9.29], [2.96, 8.88, 11.37], [1.48, 7.4, 11.39], [1.48, 7.4, 13.47], [0.0, 8.88, 13.47], [0.0, 5.92, 15.56], [1.48, 7.4, 15.56], [1.48, 7.4, 17.65], [2.96, 5.92, 17.65], [-0.0, 5.92, 19.76], [1.48, 7.4, 19.76], [1.48, 7.4, 21.86], [-0.0, 5.92, 21.85], [-0.0, 5.91, 23.94], [1.48, 7.39, 23.98], [-0.0, 8.88, 7.19], [1.48, 10.36, 7.17], [1.48, 10.36, 9.28], [-0.0, 8.88, 9.29], [-2.96, 5.92, 11.37], [1.48, 10.36, 11.39], [-4.44, 4.44, 13.47], [-5.92, 5.92, 13.47], [0.0, 8.88, 15.56], [-4.44, 4.44, 15.56], [-4.44, 4.44, 17.65], [-2.96, 2.96, 17.65], [-0.0, 8.88, 19.76], [1.48, 10.36, 19.76], [1.48, 10.35, 21.86], [-0.0, 8.88, 21.86], [0.0, 8.87, 23.97], [-4.43, 4.44, 23.99], [2.96, 2.96, 7.19], [4.44, 4.44, 7.17], [4.44, 4.44, 9.28], [2.96, 2.96, 9.29], [5.92, 5.92, 11.37], [4.44, 4.44, 11.39], [4.44, 4.44, 13.47], [2.96, 5.92, 13.47], [2.96, 2.96, 15.56], [4.44, 4.44, 15.56], [4.44, 4.44, 17.65], [0.0, 8.88, 17.65], [-2.96, 8.88, 19.76], [-1.48, 10.36, 19.76], [-1.48, 10.36, 21.87], [2.96, 2.96, 21.86], [2.95, 2.96, 23.95], [4.44, 4.44, 24.0], [2.96, 5.92, 7.19], [4.44, 7.4, 7.17], [4.44, 7.4, 9.28], [2.96, 5.92, 9.29], [-0.0, 2.96, 11.37], [4.44, 7.4, 11.39], [-1.48, 1.48, 13.47], [2.96, 8.88, 13.47], [2.96, 5.92, 15.56], [-1.48, 1.48, 15.56], [4.44, 7.4, 17.65], [5.92, 5.92, 17.65], [2.96, 5.92, 19.76], [-1.48, 1.48, 19.75], [4.44, 7.4, 21.85], [2.96, 5.92, 21.85], [2.96, 5.92, 23.94], [-1.47, 1.48, 23.96], [-2.33, 7.37, 48.88], [0.04, 8.55, 47.48], [-1.74, 9.14, 46.16], [-0.55, 6.77, 46.17], [-2.33, 7.36, 44.84], [0.04, 8.55, 43.49], [-2.33, 7.36, 40.72], [0.04, 8.55, 39.35], [-1.74, 9.14, 38.02], [-0.55, 6.77, 38.02], [-2.33, 7.36, 36.69], [0.04, 8.55, 35.32], [-2.33, 7.36, 32.55], [0.04, 8.55, 31.2], [-1.73, 9.14, 29.88], [-0.55, 6.78, 29.88], [-2.33, 7.36, 28.57], [0.04, 8.56, 27.18], [1.22, 6.18, 48.88], [3.59, 7.37, 47.48], [1.82, 7.96, 46.16], [3.0, 5.59, 46.17], [1.22, 6.18, 44.84], [3.59, 7.36, 43.49], [1.22, 6.18, 40.72], [3.59, 7.36, 39.35], [1.81, 7.96, 38.02], [3.0, 5.58, 38.02], [1.23, 6.18, 36.69], [3.59, 7.36, 35.32], [1.22, 6.18, 32.55], [3.59, 7.36, 31.19], [1.81, 7.96, 29.88], [3.0, 5.58, 29.88], [1.22, 6.18, 28.58], [3.57, 7.37, 27.21], [-3.51, 3.82, 48.88], [-1.14, 5.0, 47.48], [-2.92, 5.59, 46.16], [-1.74, 3.22, 46.17], [-3.51, 3.81, 44.84], [-1.14, 5.0, 43.49], [-3.51, 3.81, 40.72], [-1.15, 5.0, 39.35], [-2.92, 5.59, 38.02], [-1.73, 3.22, 38.02], [-3.51, 3.81, 36.69], [-1.14, 5.0, 35.32], [-3.51, 3.81, 32.55], [-1.15, 5.0, 31.19], [-2.92, 5.59, 29.88], [-1.74, 3.22, 29.88], [-3.52, 3.81, 28.58], [-1.13, 5.0, 27.21], [0.04, 2.63, 48.88], [2.41, 3.82, 47.48], [0.63, 4.41, 46.16], [1.81, 2.04, 46.17], [0.04, 2.63, 44.84], [2.41, 3.81, 43.49], [0.04, 2.63, 40.72], [2.41, 3.81, 39.35], [0.63, 4.41, 38.02], [1.82, 2.03, 38.02], [0.04, 2.63, 36.69], [2.41, 3.81, 35.32], [0.04, 2.63, 32.55], [2.41, 3.81, 31.2], [0.63, 4.4, 29.88], [1.82, 2.03, 29.88], [0.04, 2.63, 28.59], [2.41, 3.79, 27.19], [4.77, 5.0, 48.88], [-4.7, 6.18, 47.48], [-0.55, 0.86, 46.16], [0.63, 10.32, 46.17], [4.77, 5.0, 44.84], [-4.69, 6.18, 43.49], [4.77, 5.0, 40.72], [-4.7, 6.18, 39.35], [-0.55, 0.86, 38.02], [0.63, 10.32, 38.02], [4.78, 5.0, 36.69], [-4.69, 6.18, 35.32], [4.77, 5.0, 32.55], [-4.7, 6.18, 31.19], [-0.56, 0.85, 29.88], [0.63, 10.32, 29.88], [4.77, 4.99, 28.57], [-4.71, 6.18, 27.2]], "largest_force_eV_per_A": 0.045}, "run_times": ["structure search with the learned potential PET-MAD and D3 (234 atoms): 191 s on 16 vCPUs (Intel Xeon).", "r²SCAN+rVV10 potentials and edges of a bulk crystal in our DFT code, 2 runs (2 to 6 atoms): 5 to 6 s each on 16 vCPUs (AMD EPYC, Intel Xeon).", "HSE06 band edges of a bulk crystal in our DFT code, 2 runs (2 to 6 atoms): 4 to 5 s each on 16 vCPUs (AMD EPYC).", "r²SCAN+rVV10 relaxation of a slab in our DFT code, 3 runs (90 to 234 atoms): 21 to 711 s each on 16 vCPUs (AMD EPYC).", "r²SCAN+rVV10 single point of a slab in our DFT code, 3 runs (90 to 234 atoms): 60 to 624 s each on 16 vCPUs (AMD EPYC, Intel Xeon)."]}